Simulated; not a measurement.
{"property": "how strain changes a point defect's energies", "host": "germanium", "formula": "Ge", "defect": "Se on a site of Ge", "symbol": "Se_Ge", "method": "Plane-wave PAW DFT, in a supercell of 256 sites with one k-point away from Γ, Gaussian smearing of 0.01 eV and no symmetry, at 0 K and without vibrations, dispersion or spin–orbit coupling. Each charge starts from its own lowest site, structure and spin, which a search of many sites, rebonded shapes and random moves had found in r²SCAN and HSE06, without strain. HSE06 relaxed the atoms to 0.005 eV/Å without strain, and to 0.01 at each strain of the series. DD-r²SCAN and r²SCAN each moved the atoms again, without strain. Each method has its own lattice and elastic constants, and its cutoff's middle is 390 eV in HSE06, 450 eV in DD-r²SCAN and 450 eV in r²SCAN. DD-r²SCAN is a dielectric-dependent global hybrid on r²SCAN, whose 5.8% of exact exchange is the inverse of r²SCAN's optical permittivity. Each relaxed cell was searched for lower electronic states, with an open shell's net spin held. A strained one starts from the unstrained structure and magnetic order, so another form may come lower under strain. Dipoles come from the stress less the perfect supercell's, averaged over the defect's own symmetry. Charged formation energies have Kumagai and Oba's correction, with r²SCAN's static permittivity and its slope in the strain. Their dipoles take the band edge's own slope, in place of the program's estimated offset.", "known_error": "Against measurements, and as a share of their mean size, HSE06 missed the volumes of 12 dopants in Si, Ge, GaAs and diamond by 20% on average, the pressure shifts of 16 levels in Si, Ge, GaAs and InP by 19%, and the traceless dipoles of 6 defects in Si and diamond by 26%, with every clear sign right. Most of those levels' shifts are largely the band's own. No other host was checked, and so no oxide or nitride.", "definitions": "Strain and stress are positive in tension. The conventional cell's a lies along x and its b in the plane of x and y, and tensors are listed as xx, yy, zz, yz, xz and xy. The elastic dipole is minus the formation energy's slope in the strain, with the atoms' chemical potentials fixed. The relaxation volume is that energy's slope in the pressure, where 1 Å³ is 6.24 meV/GPa. It's the crystal's change of volume at a fixed number of sites. An atom's listed neighbours are only its nearest, and may leave out bonds that are over about a tenth longer. A charged defect's values depend on where its electrons go, and have the Fermi level tied to the valence band's top unless they name the conduction band. Where a strain splits either edge, dipoles and slopes take its mean, while the series takes the highest valence state and the lowest conduction one. Germanium's gap and conduction edge are taken at L, as in the real crystal, though a method can put Γ lower. Under biaxial strain the crystal is a film on the named plane with a free face, and under uniaxial stress a bar along the named direction with free sides, both by linear elasticity.", "notes": ["In this host relaxation volumes, and the slopes that follow from them, depend on the supercell's size. In r²SCAN a larger supercell changed 9 of 13 tested states' relaxation volumes in this host by 12 to 36%."], "host_crystal": {"space_group": "Fd-3m", "a_b_c_Å": {"HSE06": [5.686, 5.686, 5.686], "DD-r²SCAN": [5.667, 5.667, 5.667], "r²SCAN": [5.676, 5.676, 5.676]}, "volume_per_atom_Å3": {"HSE06": 22.98, "DD-r²SCAN": 22.75, "r²SCAN": 22.86}, "bulk_modulus_GPa": {"HSE06": 72, "DD-r²SCAN": 74, "r²SCAN": 72}, "elastic_constants_in_HSE06_GPa": {"C11": 128, "C12": 44, "C44": 68}, "band_gap_eV": {"HSE06": 0.74, "DD-r²SCAN": 0.67, "r²SCAN": 0.43}, "gap_under_pressure_meV_per_GPa": {"HSE06": 50.6, "DD-r²SCAN": 48.3, "r²SCAN": 46.5}, "dipole_to_add_per_unit_charge_for_the_conduction_band_in_HSE06_eV": [3.7, 3.7, 3.7, 0.0, 0.0, 0.0]}, "states": [{"charge": 2, "net_spin_μB": 0, "structure_in_HSE06": {"point_group_within_0.04_Å": "-43m", "in_words": "One Se has 4 Ge at 2.61 Å, and lies on a site of Ge, which in the perfect crystal has 4 neighbours at a mean 2.46 Å.", "nearest_atoms_Å": ["Se 0.00 0.00 0.00", "Ge 1.51 -1.51 -1.51", "Ge -1.51 1.51 -1.51", "Ge -1.51 -1.51 1.51", "Ge 1.51 1.51 1.51"]}, "Bader_charges_and_volumes_in_HSE06": "Se -0.66 e and 29.8 Å³", "elastic_dipole_eV": {"HSE06": [4.3, 4.3, 4.3, 0.0, 0.0, 0.0], "DD-r²SCAN": [4.7, 4.7, 4.7, 0.0, 0.0, 0.0], "r²SCAN": [4.7, 4.7, 4.7, 0.0, 0.0, 0.0]}, "relaxation_volume_Å3": {"HSE06": 9.6, "DD-r²SCAN": 10.1, "r²SCAN": 10.6}, "relaxation_volume_with_the_Fermi_level_at_the_conduction_band_Å3": {"HSE06": 25.8, "DD-r²SCAN": 25.6, "r²SCAN": 25.5}, "slopes_of_the_formation_energy": {"meV_per_%_of_biaxial_strain": {"(0 0 1)": {"HSE06": -57, "DD-r²SCAN": -61, "r²SCAN": -62}}, "meV_per_%_of_strain_under_uniaxial_stress": {"[1 1 0]": {"HSE06": -28, "DD-r²SCAN": -30, "r²SCAN": -30}}}}, {"charge": 1, "net_spin_μB": 1, "structure_in_HSE06": {"point_group_within_0.04_Å": "-43m", "in_words": "One Se has 4 Ge at 2.62 Å, and lies on a site of Ge, which in the perfect crystal has 4 neighbours at a mean 2.46 Å. The largest moments, in μB, are 0.10 on Ge, 0.10 on Ge, 0.10 on Ge and 0.10 on Ge.", "nearest_atoms_Å": ["Se 0.00 0.00 0.00", "Ge 1.51 -1.51 -1.51", "Ge -1.51 1.51 -1.51", "Ge -1.51 -1.51 1.51", "Ge 1.51 1.51 1.51"]}, "Bader_charges_and_volumes_in_HSE06": "Se -0.58 e and 29.4 Å³", "elastic_dipole_eV": {"HSE06": [4.9, 4.9, 4.9, 0.0, 0.0, 0.0], "DD-r²SCAN": [5.2, 5.2, 5.2, 0.0, 0.0, 0.0], "r²SCAN": [5.3, 5.3, 5.3, 0.0, 0.0, 0.0]}, "relaxation_volume_Å3": {"HSE06": 10.9, "DD-r²SCAN": 11.3, "r²SCAN": 11.9}, "relaxation_volume_with_the_Fermi_level_at_the_conduction_band_Å3": {"HSE06": 19.0, "DD-r²SCAN": 19.1, "r²SCAN": 19.4}, "slopes_of_the_formation_energy": {"meV_per_%_of_biaxial_strain": {"(0 0 1)": {"HSE06": -64, "DD-r²SCAN": -68, "r²SCAN": -70}}, "meV_per_%_of_strain_under_uniaxial_stress": {"[1 1 0]": {"HSE06": -31, "DD-r²SCAN": -33, "r²SCAN": -34}}}}, {"charge": 0, "net_spin_μB": 0, "structure_in_HSE06": {"point_group_within_0.04_Å": "-43m", "in_words": "One Se has 4 Ge at 2.62 Å, and lies on a site of Ge, which in the perfect crystal has 4 neighbours at a mean 2.46 Å.", "nearest_atoms_Å": ["Se 0.00 0.00 0.00", "Ge 1.51 -1.51 -1.51", "Ge -1.51 1.51 -1.51", "Ge -1.51 -1.51 1.51", "Ge 1.51 1.51 1.51"]}, "Bader_charges_and_volumes_in_HSE06": "Se -0.53 e and 29.0 Å³", "elastic_dipole_eV": {"HSE06": [6.6, 6.6, 6.6, 0.0, 0.0, 0.0], "DD-r²SCAN": [7.0, 7.0, 7.0, 0.0, 0.0, 0.0], "r²SCAN": [7.1, 7.1, 7.1, 0.0, 0.0, 0.0]}, "relaxation_volume_Å3": {"HSE06": 14.7, "DD-r²SCAN": 15.1, "r²SCAN": 15.9}, "slopes_of_the_formation_energy": {"meV_per_%_of_biaxial_strain": {"(0 0 1)": {"HSE06": -87, "DD-r²SCAN": -91, "r²SCAN": -93}}, "meV_per_%_of_strain_under_uniaxial_stress": {"[1 1 0]": {"HSE06": -42, "DD-r²SCAN": -45, "r²SCAN": -45}}}}], "levels": [{"transition": "(+2/+1)", "notes": ["In r²SCAN it lies outside the gap."], "above_the_valence_band_eV": {"HSE06": 0.25, "DD-r²SCAN": 0.13, "r²SCAN": -0.01}, "growth_of_its_distance_from_the_valence_band_meV_per_GPa": {"HSE06": 8, "DD-r²SCAN": 7, "r²SCAN": 8}, "growth_of_its_distance_from_the_conduction_band_meV_per_GPa": {"HSE06": 43, "DD-r²SCAN": 41, "r²SCAN": 38}}, {"transition": "(+1/0)", "above_the_valence_band_eV": {"HSE06": 0.49, "DD-r²SCAN": 0.4, "r²SCAN": 0.23}, "growth_of_its_distance_from_the_valence_band_meV_per_GPa": {"HSE06": 24, "DD-r²SCAN": 24, "r²SCAN": 25}, "growth_of_its_distance_from_the_conduction_band_meV_per_GPa": {"HSE06": 27, "DD-r²SCAN": 25, "r²SCAN": 22}}], "agreement_of_the_methods": "Each of the defect's volumes and slopes has 3 methods. Of the 15 that aren't close to zero, they agree on every sign, and their range is a median 8% of the largest size. They agree on the order of the charges' volumes.", "series_in_HSE06": {"hydrostatic_pressure": {"volume_change_%": [-1.5, 0.0, 1.5], "pressure_GPa": [1.13, 0.0, -1.04], "band_gap_eV": [0.796, 0.74, 0.686], "charge_+2": {"change_in_formation_energy_meV": [64, 0, -62], "the_same_at_the_conduction_band_meV": [175, 0, -171], "mean_distance_from_Se_to_its_4_nearest_Ge_Å": [2.596, 2.609, 2.622]}, "charge_+1": {"change_in_formation_energy_meV": [72, 0, -72], "the_same_at_the_conduction_band_meV": [128, 0, -127], "mean_distance_from_Se_to_its_4_nearest_Ge_Å": [2.605, 2.618, 2.631]}, "charge_0": {"change_in_formation_energy_meV": [98, 0, -101], "mean_distance_from_Se_to_its_4_nearest_Ge_Å": [2.606, 2.619, 2.632]}, "(+2/+1)_above_the_valence_band_eV": [0.254, 0.246, 0.236], "(+1/0)_above_the_valence_band_eV": [0.52, 0.494, 0.465]}, "biaxial_strain_on_(0 0 1)": {"strain_%": [-2.0, -1.0, 0.0, 1.0, 2.0], "stress_GPa": [-3.05, -1.47, 0.0, 1.36, 2.62], "volume_change_per_unit_strain": 1.3, "band_gap_eV": [0.715, 0.735, 0.74, 0.598, 0.45], "rise_of_the_valence_top_beyond_its_mean_slope_meV": [101, 48, 0, 91, 179], "what_spin–orbit_coupling_would_add_to_that_rise_meV": [1, 0, 0, -35, -54], "charge_+2": {"change_in_formation_energy_meV": [300, 149, 0, 124, 235], "the_same_at_the_conduction_band_meV": [250, 138, 0, -161, -346], "mean_distance_from_Se_to_its_4_nearest_Ge_Å": [2.582, 2.596, 2.609, 2.622, 2.635]}, "charge_+1": {"change_in_formation_energy_meV": [203, 105, 0, 22, 31], "the_same_at_the_conduction_band_meV": [177, 100, 0, -120, -259], "mean_distance_from_Se_to_its_4_nearest_Ge_Å": [2.594, 2.606, 2.618, 2.629, 2.641]}, "charge_0": {"change_in_formation_energy_meV": [131, 76, 0, -96, -208], "mean_distance_from_Se_to_its_4_nearest_Ge_Å": [2.598, 2.608, 2.619, 2.63, 2.641]}, "(+2/+1)_above_the_valence_band_eV": [0.148, 0.202, 0.246, 0.145, 0.042], "(+1/0)_above_the_valence_band_eV": [0.422, 0.465, 0.494, 0.376, 0.254]}, "uniaxial_stress_along_[1 1 0]": {"strain_%": [-1.0, 0.0, 1.0], "stress_GPa": [-1.42, 0.0, 1.35], "volume_change_per_unit_strain": 0.64, "band_gap_eV": [0.639, 0.74, 0.616], "rise_of_the_valence_top_beyond_its_mean_slope_meV": [68, 0, 44], "what_spin–orbit_coupling_would_add_to_that_rise_meV": [-27, 0, -12], "charge_+2": {"change_in_formation_energy_meV": [161, 0, 59], "the_same_at_the_conduction_band_meV": [-42, 0, -190], "mean_distance_from_Se_to_its_4_nearest_Ge_Å": [2.603, 2.609, 2.615]}, "charge_+1": {"change_in_formation_energy_meV": [92, 0, 5], "the_same_at_the_conduction_band_meV": [-10, 0, -120], "mean_distance_from_Se_to_its_4_nearest_Ge_Å": [2.612, 2.618, 2.623]}, "charge_0": {"change_in_formation_energy_meV": [27, 0, -59], "mean_distance_from_Se_to_its_4_nearest_Ge_Å": [2.613, 2.619, 2.624]}, "(+2/+1)_above_the_valence_band_eV": [0.176, 0.246, 0.192], "(+1/0)_above_the_valence_band_eV": [0.43, 0.494, 0.43]}}, "run_times": ["HSE06 relaxation and search for lower states of the perfect supercell, in the DFT code (256 atoms): 84 s on one H200.", "HSE06 relaxation and search for lower states, in the DFT code, 3 runs (256 atoms): 104 to 138 s each on one H100.", "HSE06 relaxations and searches for lower states under strain of the perfect supercell, in the DFT code, 3 runs (256 atoms): 146 to 266 s each on one H200.", "HSE06 relaxations and searches for lower states under strain, in the DFT code, 3 runs (256 atoms): 707 to 767 s each on one H100.", "DD-r²SCAN relaxation and search for lower states of the perfect supercell, in the DFT code (256 atoms): 108 s on one H200.", "DD-r²SCAN relaxation and search for lower states, in the DFT code, 3 runs (256 atoms): 117 to 164 s each on one H100.", "r²SCAN relaxation and search for lower states of the perfect supercell, in the DFT code (256 atoms): 252 s on 32 vCPUs (AMD EPYC).", "r²SCAN relaxation and search for lower states, in the DFT code, 3 runs (256 atoms): 371 to 1,246 s each on 32 vCPUs (AMD EPYC, AMD EPYC 9755)."]}